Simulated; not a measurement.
{"material": "P6₃mc CdSe(11-20) on P2₁ HfZrO₄(001) [ferroelectric hafnia (100)]", "family": "junctions of semiconductors and insulators", "design": {"substrate": "HfZrO4 P2_1", "film": "CdSe", "fit": 1}, "method": "One abrupt interface between two stoichiometric slabs in vacuum, at 0 K, with the film strained to the substrate. Indices are on the axes of each space group's standard setting. Each crystal was relaxed beforehand in r²SCAN+rVV10 in VASP. The learned potential PET-MAD ranked its faces and endings, and with D3 chose the arrangement, and but for magnetic metals and some other magnets set the film's thinning and inner displacements and each slab's far face, which DFT holds as they are. r²SCAN+rVV10 in our DFT code (PAW, 480 eV, dipole correction) relaxed up to 6 Å on each side of the interface, and the same atoms of each slab alone, for up to three pairs of endings. The values are those of the pair with the highest work of separation less the cost of its two cuts, which is the potential's less what the bare slabs gain in DFT. Band edges are those of the unstrained bulk crystals in HSE06, plus any spin–orbit shift from r²SCAN in VASP, lined up by the atoms' potentials in each slab's middle, and followed to the interface along any field there.", "check_against_measurements": {"summary": "The valence offsets were compared with published measurements on 103 pairs, whatever face was measured, and the conduction offsets on 40, many of them derived from measured gaps. They were 0.91 and 0.93 eV off (root mean square). Half of the valence offsets were within 0.38 eV, but 19 missed by over 1 eV, and the worst by 3.9 eV. Sorted afterwards, those with a face that is said to be made neutral by a partly filled plane, or with a warning of a field, did no better than predicting no change, and those with a gap of over 6 eV were about 1.2 eV off. The work and the dipole are unchecked. About a fifth of the library was added after this comparison: most of its magnets, ordered alloys and semimetals, every crystal of over 24 atoms, and those with Pr, Nd or a noble gas.", "properties": {"valence offset": {"bar": "missed, with a mean error in a change of 0.92 eV, against a bar of 0.35 and 1.76 for predicting no change", "least_change_taken_as_resolved": "0.95 eV"}, "conduction offset": {"bar": "missed, with a mean error in a change of 0.70 eV, against a bar of 0.35 and 1.42 for predicting no change", "least_change_taken_as_resolved": "0.95 eV"}}}, "warnings": ["Under this face, HfZrO₄'s ordered cell has planes with unlike shares of Hf and Zr, where a random alloy's are alike. So its bare levels and the values belong to this ordering and ending, and needn't be the alloy's.", "HfZrO₄ is a small ordered cell, which stands for a crystal whose mixed atoms are usually disordered. Its gap and band edges may differ from a random one's by a few tenths of an eV.", "Nothing tests how far the two crystals would react in time, or whether this interface could be grown. Other faces, endings or oxygen contents can give very different values."], "caution": "Some of these results are doubtful; see the notes after them.", "substrate": {"formula": "HfZrO4", "space_group": "P2_1", "lattice_lengths_A": [5.039, 5.06, 5.247], "face": "(001)", "cells_in_the_ending": 1, "outer_planes_before_relaxing": "O, O at 0.5 Å, Hf at 1.0 Å, Hf at 1.4 Å (the cut goes through a plane of O₂, and leaves it partly filled, with O)", "on_the_relaxed_bare_face": "each element's outermost atom lies at a depth of 0.0 Å for O, 0.9 Å for Hf and 3.5 Å for Zr", "hse06_gap_eV": 5.72, "r2scan_rvv10_gap_without_spin_orbit_coupling_eV": 4.6, "spin_orbit_coupling_included": true, "bare_ionisation_energy_eV": 8.74, "bare_electron_affinity_eV": 3.02}, "film": {"formula": "CdSe", "space_group": "P6_3mc", "lattice_lengths_A": [4.328, 4.328, 7.049], "face": "(11-20)", "cells_in_the_ending": 1, "outer_planes_before_relaxing": "Cd₂Se₂, Cd₂Se₂ at 2.2 Å", "on_the_relaxed_bare_face": "each element's outermost atom lies at a depth of 0.0 Å for Se and 0.7 Å for Cd", "note": "The lattice lengths are the unstrained crystal's, and the bare levels the strained film's.", "hse06_gap_eV": 1.46, "r2scan_rvv10_gap_without_spin_orbit_coupling_eV": 1.08, "spin_orbit_coupling_included": true, "bare_ionisation_energy_eV": 6.09, "bare_electron_affinity_eV": 4.64}, "fit": "1 cell of CdSe(11-20) on 2 of HfZrO₄(001), with [1-100] along [110], in 51.0 Å² and 140 atoms; the film is strained by +1.3% and −4.8% in the plane and +2.2% along its normal", "values": {"valence_offset_eV": 2.24, "conduction_offset_eV": -2.02, "work_of_separation_J_per_m2": 0.64, "shortest_distance_across_A": 2.28, "interface_dipole_eV": -0.41, "alignment": "straddling (type I), with the lower conduction edge in CdSe and the higher valence edge in CdSe"}, "standard_errors": {}, "definitions": {"valence_offset_eV": "The film's valence edge less the substrate's.", "conduction_offset_eV": "The film's conduction edge less the substrate's.", "work_of_separation_J_per_m2": "The energy to part the interface into two relaxed slabs, with the film still strained.", "shortest_distance_across_A": "The shortest distance between an atom of the substrate and one of the film.", "interface_dipole_eV": "How far joining raises the film's levels against the substrate's, from where a common vacuum level puts them."}, "search": ["the learned potential PET-MAD, with D3's dispersion, relaxed 64 placings of 2 pairs of endings, and has a work of separation of 0.66 J/m² for this one", "HfZrO₄ ends, before relaxing and in one cell of its face, in O, O at 0.5 Å, Hf at 1.0 Å, Hf at 1.4 Å (the cut goes through a plane of O₂, and leaves it partly filled, with O)", "CdSe ends, before relaxing and in one cell of its face, in Cd₂Se₂, Cd₂Se₂ at 2.2 Å", "HfZrO₄'s indices are on its ordered cell's axes, and its (001) is the (100) face of its parent ferroelectric hafnia"], "other_endings": ["in the same DFT with HfZrO₄ ending in O, O at 0.5 Å, Zr at 1.1 Å, Zr at 1.4 Å (the cut goes through a plane of O₂, and leaves it partly filled, with O), which ranks 0.06 J/m² behind: valence offset +2.26 eV, conduction offset −2.00 eV, dipole −0.22 eV and work of separation 0.57 J/m², with a bare ionisation energy of 8.58 eV for HfZrO₄ and Cd–O nearest across (its joined cell's furthest atom, of O, moved 0.45 Å)"], "bonding": "shortest distance across 2.28 Å (Cd–O, the film's atom first); contacts within 1.17 times their covalent radii and 0.7 Å of both atoms' shortest: Cd–O 3.9 per nm² at 2.28–2.29 Å, Se–Hf 3.9 per nm² at 2.83–2.86 Å", "structure": {"cell_A": [[5.039, 5.06, 0.0], [-5.039, 5.06, 0.0], [0.0, 0.0, 60.48]], "symbols": "O O Zr Zr O O O O Hf Hf O O O O Zr Zr O O O O Hf Hf O O O O Zr Zr O O O O Hf Hf O O O O Zr Zr O O O O Hf Hf O O O O Zr Zr O O O O Hf Hf O O O O Zr Zr O O O O Hf Hf O O O O Zr Zr O O O O Hf Hf O O O O Zr Zr O O O O Hf Hf O O Cd Cd Se Se Cd Cd Se Se Cd Cd Se Se Cd Cd Se Se Cd Cd Se Se Cd Cd Se Se Cd Cd Se Se Cd Cd Se Se Cd Cd Se Se Cd Cd Se Se Cd Cd Se Se", "substrate_atoms": 96, "positions_from_the_learned_potential_A": [[-0.03, 1.25, 7.83], [2.55, 3.94, 8.0], [-1.22, 7.59, 8.79], [1.22, 5.11, 8.94], [-2.75, 6.67, 9.64], [-0.08, 8.85, 9.91], [-0.12, 6.33, 10.43], [2.31, 4.19, 10.76], [1.2, 2.53, 11.36], [3.86, 5.08, 11.68], [-2.21, 6.81, 12.26], [0.19, 3.79, 12.67], [0.18, 1.27, 12.98], [2.89, 4.36, 13.47], [-1.18, 7.57, 14.0], [1.18, 5.04, 14.33], [-2.9, 6.89, 14.86], [-0.2, 8.84, 15.4], [-0.21, 6.31, 15.57], [2.17, 4.34, 16.1], [1.16, 2.52, 16.62], [3.87, 5.05, 16.96], [-2.18, 6.87, 17.48], [0.2, 3.78, 18.01], [0.19, 1.25, 18.17], [2.9, 4.36, 18.72], [-1.18, 7.57, 19.25], [1.18, 5.04, 19.58], [-2.9, 6.89, 20.11], [-0.2, 8.84, 20.65], [-0.21, 6.31, 20.82], [2.17, 4.34, 21.35], [1.16, 2.52, 21.87], [3.87, 5.05, 22.2], [-2.18, 6.87, 22.73], [0.19, 3.79, 23.21], [0.16, 1.24, 23.54], [2.86, 4.3, 23.96], [-1.2, 7.59, 24.51], [1.19, 5.01, 24.85], [-2.82, 6.76, 25.39], [-0.04, 8.73, 25.78], [-0.11, 6.17, 26.4], [2.38, 4.17, 26.62], [1.28, 2.53, 27.16], [3.8, 5.04, 27.67], [-2.42, 6.56, 28.14], [0.11, 3.59, 28.43], [-0.03, 6.31, 7.83], [-2.49, 3.94, 8.0], [-1.22, 2.53, 8.79], [-3.82, 5.11, 8.94], [2.29, 6.67, 9.64], [-0.08, 3.79, 9.91], [-0.12, 1.27, 10.43], [-2.73, 4.19, 10.76], [1.2, 7.59, 11.36], [-1.18, 5.08, 11.68], [2.83, 6.81, 12.26], [0.19, 8.85, 12.67], [0.18, 6.33, 12.98], [-2.15, 4.36, 13.47], [-1.18, 2.51, 14.0], [-3.86, 5.04, 14.33], [2.14, 6.89, 14.86], [-0.2, 3.78, 15.4], [-0.21, 1.25, 15.57], [-2.87, 4.34, 16.1], [1.16, 7.58, 16.62], [-1.17, 5.05, 16.96], [2.86, 6.87, 17.48], [0.2, 8.84, 18.01], [0.19, 6.31, 18.17], [-2.14, 4.36, 18.72], [-1.18, 2.51, 19.25], [-3.86, 5.04, 19.58], [2.14, 6.89, 20.11], [-0.2, 3.78, 20.65], [-0.21, 1.25, 20.82], [-2.87, 4.34, 21.35], [1.16, 7.58, 21.87], [-1.17, 5.05, 22.2], [2.86, 6.87, 22.73], [0.19, 8.85, 23.21], [0.17, 6.3, 23.53], [-2.18, 4.31, 23.96], [-1.21, 2.55, 24.51], [-3.86, 5.02, 24.85], [2.23, 6.76, 25.4], [-0.04, 3.66, 25.79], [-0.09, 1.1, 26.46], [-2.67, 4.16, 26.63], [1.23, 7.59, 27.14], [-1.22, 5.01, 27.64], [2.51, 6.51, 28.16], [0.07, 8.63, 28.42], [-0.61, 2.8, 51.96], [-4.21, 4.25, 51.95], [-1.83, 4.94, 52.65], [3.74, 5.48, 52.65], [2.49, 5.33, 50.35], [-1.68, 6.19, 50.35], [0.7, 7.32, 50.24], [1.37, 2.94, 50.24], [-0.05, 2.83, 48.02], [0.81, 8.75, 48.02], [-1.84, 4.78, 48.09], [3.9, 5.49, 48.09], [2.51, 5.35, 45.86], [-1.71, 6.18, 45.85], [0.67, 7.27, 45.85], [1.42, 2.96, 45.86], [-0.01, 2.82, 43.64], [0.81, 8.71, 43.64], [-1.85, 4.74, 43.64], [3.94, 5.49, 43.64], [2.51, 5.35, 41.43], [-1.71, 6.18, 41.43], [0.67, 7.27, 41.43], [1.42, 2.96, 41.43], [-0.01, 2.82, 39.22], [0.81, 8.71, 39.22], [-1.85, 4.74, 39.22], [3.94, 5.49, 39.22], [2.51, 5.35, 37.01], [-1.71, 6.18, 37.01], [0.67, 7.27, 37.01], [1.42, 2.96, 37.01], [-0.01, 2.82, 34.79], [0.81, 8.71, 34.79], [-1.84, 4.73, 34.81], [3.96, 5.49, 34.82], [2.49, 5.36, 32.63], [-1.73, 6.2, 32.62], [0.67, 7.24, 32.61], [1.44, 2.97, 32.6], [-0.18, 2.8, 30.54], [0.86, 8.81, 30.54], [-1.81, 4.77, 30.44], [3.96, 5.45, 30.48]], "relaxed_positions_A": [[-0.03, 1.25, 7.83], [2.55, 3.94, 8.0], [-1.22, 7.59, 8.79], [1.22, 5.11, 8.94], [-2.75, 6.67, 9.64], [-0.08, 8.85, 9.91], [-0.12, 6.33, 10.43], [2.31, 4.19, 10.76], [1.2, 2.53, 11.36], [3.86, 5.08, 11.68], [-2.21, 6.81, 12.26], [0.19, 3.79, 12.67], [0.18, 1.27, 12.98], [2.89, 4.36, 13.47], [-1.18, 7.57, 14.0], [1.18, 5.04, 14.33], [-2.9, 6.89, 14.86], [-0.2, 8.84, 15.4], [-0.21, 6.31, 15.57], [2.17, 4.34, 16.1], [1.16, 2.52, 16.62], [3.87, 5.05, 16.96], [-2.18, 6.87, 17.48], [0.2, 3.78, 18.01], [0.19, 1.25, 18.17], [2.9, 4.36, 18.72], [-1.18, 7.57, 19.25], [1.18, 5.04, 19.58], [-2.9, 6.89, 20.11], [-0.2, 8.84, 20.65], [-0.21, 6.31, 20.82], [2.17, 4.34, 21.35], [1.16, 2.52, 21.87], [3.87, 5.05, 22.2], [-2.18, 6.87, 22.73], [0.19, 3.79, 23.2], [0.16, 1.25, 23.53], [2.87, 4.31, 23.95], [-1.19, 7.6, 24.52], [1.2, 5.02, 24.85], [-2.83, 6.79, 25.37], [-0.04, 8.75, 25.77], [-0.11, 6.17, 26.4], [2.39, 4.17, 26.62], [1.28, 2.55, 27.16], [3.82, 5.04, 27.67], [-2.4, 6.58, 28.11], [0.13, 3.61, 28.43], [-0.03, 6.31, 7.83], [-2.49, 3.94, 8.0], [-1.22, 2.53, 8.79], [-3.82, 5.11, 8.94], [2.29, 6.67, 9.64], [-0.08, 3.79, 9.91], [-0.12, 1.27, 10.43], [-2.73, 4.19, 10.76], [1.2, 7.59, 11.36], [-1.18, 5.08, 11.68], [2.83, 6.81, 12.26], [0.19, 8.85, 12.67], [0.18, 6.33, 12.98], [-2.15, 4.36, 13.47], [-1.18, 2.51, 14.0], [-3.86, 5.04, 14.33], [2.14, 6.89, 14.86], [-0.2, 3.78, 15.4], [-0.21, 1.25, 15.57], [-2.87, 4.34, 16.1], [1.16, 7.58, 16.62], [-1.17, 5.05, 16.96], [2.86, 6.87, 17.48], [0.2, 8.84, 18.01], [0.19, 6.31, 18.17], [-2.14, 4.36, 18.72], [-1.18, 2.51, 19.25], [-3.86, 5.04, 19.58], [2.14, 6.89, 20.11], [-0.2, 3.78, 20.65], [-0.21, 1.25, 20.82], [-2.87, 4.34, 21.35], [1.16, 7.58, 21.87], [-1.17, 5.05, 22.2], [2.86, 6.87, 22.73], [0.2, 8.85, 23.2], [0.17, 6.3, 23.52], [-2.17, 4.32, 23.96], [-1.2, 2.55, 24.52], [-3.84, 5.03, 24.85], [2.22, 6.79, 25.37], [-0.03, 3.68, 25.79], [-0.09, 1.11, 26.46], [-2.66, 4.17, 26.62], [1.24, 7.6, 27.14], [-1.22, 5.02, 27.65], [2.54, 6.53, 28.12], [0.07, 8.63, 28.42], [-0.61, 2.77, 51.99], [-4.21, 4.22, 51.98], [-1.84, 4.92, 52.67], [3.74, 5.46, 52.68], [2.49, 5.3, 50.38], [-1.68, 6.17, 50.37], [0.7, 7.3, 50.26], [1.37, 2.92, 50.27], [-0.05, 2.8, 48.05], [0.8, 8.72, 48.04], [-1.84, 4.75, 48.11], [3.9, 5.46, 48.11], [2.5, 5.33, 45.88], [-1.72, 6.15, 45.88], [0.67, 7.24, 45.88], [1.42, 2.94, 45.88], [-0.02, 2.8, 43.67], [0.8, 8.68, 43.67], [-1.85, 4.71, 43.67], [3.94, 5.47, 43.67], [2.5, 5.33, 41.46], [-1.72, 6.15, 41.46], [0.67, 7.24, 41.46], [1.42, 2.94, 41.46], [-0.02, 2.8, 39.25], [0.8, 8.68, 39.24], [-1.85, 4.71, 39.24], [3.94, 5.47, 39.25], [2.5, 5.33, 37.03], [-1.72, 6.15, 37.03], [0.67, 7.24, 37.03], [1.42, 2.94, 37.03], [-0.01, 2.8, 34.83], [0.81, 8.68, 34.83], [-1.84, 4.72, 34.82], [3.95, 5.46, 34.84], [2.48, 5.32, 32.67], [-1.74, 6.18, 32.63], [0.67, 7.22, 32.64], [1.41, 2.93, 32.61], [-0.2, 2.8, 30.55], [0.81, 8.8, 30.57], [-1.86, 4.77, 30.43], [3.91, 5.44, 30.48]], "largest_force_eV_per_A": 0.052}, "notes_on_the_results": {"warnings": ["HfZrO₄'s bare levels, and so the dipole, are those of its partly filled plane, and may be far from a real surface's. So may the line-up, where the crystals hardly bond."]}, "run_times": ["structure search with the learned potential PET-MAD and D3 (140 atoms): 513 s on 16 vCPUs (Intel Xeon).", "r²SCAN+rVV10 potentials and edges of a bulk crystal in our DFT code, 2 runs (4 to 12 atoms): 6 to 9 s each on 16 vCPUs (AMD EPYC).", "HSE06 band edges of a bulk crystal in our DFT code, 2 runs (4 to 12 atoms): 15 to 26 s each on 16 vCPUs (Intel Xeon).", "r²SCAN+rVV10 relaxation of a slab in our DFT code, 5 runs (44 to 140 atoms): 26 to 601 s each on 16 vCPUs (AMD EPYC, Intel Xeon).", "r²SCAN+rVV10 single point of a slab in our DFT code, 5 runs (44 to 140 atoms): 75 to 286 s each on 16 vCPUs (AMD EPYC)."]}